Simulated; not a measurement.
{"property": "segregation of a dopant, solute or vacancy to a planar fault", "host": "Si", "host_structure": "diamond-cubic", "fault": "coherent twin boundary on (1 1 1)", "guest": "Se on a site of Si, neutral", "series": ["Guests on sites of Si at the coherent twin boundary on (1 1 1) in diamond-cubic Si"], "definition": "A segregation energy is that of the cell with the guest at a site, less that with it at the reference, 8.2 Å from the fault's middle. A negative one means that the fault binds the guest. The record is for this charge alone, which needn't be the stable one.", "method": "r²SCAN in VASP 6.6.1, with plane waves and PAW, in a fixed periodic cell of 288 sites, in which the faults lie 19 Å apart and the guest 13.3 Å from its images. The learned potential PET-MAD, which knows no charge, relaxed 24 starts, with the guest or its neighbours pushed off each site. r²SCAN relaxed every atom, from each ideal site, and from six pushes of the guest or a neighbour, shaken and without symmetry. It took the PAW files Si and Se, and our own optimiser moved the atoms. Any Bader charges are critic2's, on VASP's grid, and any moments are within the PAW spheres. The plane waves had a cutoff of 350 eV, with Gaussian smearing of 0.01 eV, and energies are taken to zero width. The k-mesh was 2×2×1, shifted off Γ. Each final structure was run with and without spin, unless it had closed shells and a gap of over 0.4 eV, and the lower state kept. HSE06 and PBEsol repeated the main sites as single points on r²SCAN's structures, at 350 and 350 eV. The structures were scaled by 0.999 for PBEsol, which brings the pure host to that functional's own volume. HSE06 began from r²SCAN's spin, at the one k-point (¼, ¼, ¼) and with a coarser grid for the orbitals, and its energies add r²SCAN's change from those to its own mesh and grid. There is no spin–orbit coupling, and no vibration or temperature. Neighbours are listed out to 2.87 Å, or to 1.22 times the nearest one's distance if that is more. The clean fault's and the perfect crystal's values are from smaller cells, with their own meshes and cutoffs.", "known_errors": "No segregation energy has been checked against a measurement. Wider or longer cells moved ten guests' energies by 0.003 eV (3%) on average, and at most by 0.019. A search with about three times the starts, and harder shakes, changed one of 32 cases drawn at random by over 0.01 eV: an interstitial H, by 0.08. None of those guests had a lone pair. Any checks and tests that are quoted were made in another program, our DFT code, on like cells. On 33 cases in semiconductors, the two programs' segregation energies differed on average by 0.005 eV (2%) in r²SCAN and 0.004 (2%) in HSE06, and at most by 0.04 of 1.5 eV.", "segregation_energy_on_the_site_nearest_the_fault's_middle_eV": {"r2SCAN": 0.026, "HSE06": 0.027, "PBEsol": 0.025}, "agreement": "The methods agree on the sign. They span 0.002, or 8% of their mean size.", "lowest_site_near_the_fault": {"height_ang": -1.97, "segregation_energy_eV": {"r2SCAN": -0.141, "HSE06": -0.146, "PBEsol": -0.124}}, "sites": [{"height_ang": -1.19, "segregation_energy_eV": {"r2SCAN": 0.026, "HSE06": 0.027, "PBEsol": 0.025}, "r2SCAN": {"without_the_guest": {"stacking": "hexagonal", "neighbours_ang": "3 Si at 2.356, 1 Si at 2.374"}, "neighbours_ang": "1 Si at 2.537, 2 Si at 2.548, 1 Si at 2.551", "move_off_the_site_ang": 0.0, "bader_charge_e": -0.8, "gap_on_a_mesh_that_misses_the_band_edges_eV": 0.22}}, {"height_ang": -1.97, "segregation_energy_eV": {"r2SCAN": -0.141, "HSE06": -0.146, "PBEsol": -0.124}, "r2SCAN": {"without_the_guest": {"stacking": "cubic", "neighbours_ang": "4 Si at 2.356"}, "neighbours_ang": "1 Si at 2.514, 1 Si at 2.549, 1 Si at 2.558, 1 Si at 2.563", "move_off_the_site_ang": 0.0, "bader_charge_e": -0.8, "gap_on_a_mesh_that_misses_the_band_edges_eV": 0.33}}, {"height_ang": -4.33, "segregation_energy_eV": {"r2SCAN": 0.055}, "r2SCAN": {"without_the_guest": {"stacking": "cubic", "neighbours_ang": "4 Si at 2.355"}, "neighbours_ang": "1 Si at 2.513, 1 Si at 2.551, 2 Si at 2.558", "move_off_the_site_ang": 0.0, "bader_charge_e": -0.8, "gap_on_a_mesh_that_misses_the_band_edges_eV": 0.23}}, {"height_ang": -5.11, "segregation_energy_eV": {"r2SCAN": 0.027}, "r2SCAN": {"without_the_guest": {"stacking": "cubic", "neighbours_ang": "4 Si at 2.355"}, "neighbours_ang": "3 Si at 2.547, 1 Si at 2.551", "move_off_the_site_ang": 0.0, "bader_charge_e": -0.8, "gap_on_a_mesh_that_misses_the_band_edges_eV": 0.23}}, {"height_ang": -7.47, "segregation_energy_eV": {"r2SCAN": -0.001}, "r2SCAN": {"without_the_guest": {"stacking": "cubic", "neighbours_ang": "4 Si at 2.355"}, "neighbours_ang": "1 Si at 2.537, 2 Si at 2.549, 1 Si at 2.553", "move_off_the_site_ang": 0.0, "bader_charge_e": -0.8, "gap_on_a_mesh_that_misses_the_band_edges_eV": 0.26}}, {"height_ang": 8.25, "role": "the reference", "stands_at_eV": 0.0, "r2SCAN": {"without_the_guest": {"stacking": "cubic", "neighbours_ang": "4 Si at 2.355"}, "neighbours_ang": "1 Si at 2.538, 2 Si at 2.548, 1 Si at 2.553", "move_off_the_site_ang": 0.0, "bader_charge_e": -0.8, "gap_on_a_mesh_that_misses_the_band_edges_eV": 0.26}}], "change_in_the_fault's_energy_for_each_percent_of_those_sites_mJ_per_m2": {"about": "It's an estimate for dilute guests spread at random, with no segregation. One part sums the energies on the 8 atomic planes of Si nearest the fault, and is uncertain by about 0.5, from the reference alone. The other is from the fault's own stress, as each per cent changes the lattice by +0.071%, taken as alike along all axes.", "r2SCAN": -0.4, "its_parts": {"from_the_sites": -0.8, "from_the_lattice": 0.5}}, "relaxation_volume_at_the_reference_from_the_cell's_pressure_r2SCAN_ang3": 4.3, "clean_fault_r2SCAN": {"energy_mJ_per_m2": 19.0, "expansion_along_the_normal_ang": 0.017, "volume_for_each_site_ang3": 20.14}, "perfect_crystal_r2SCAN": {"space_group": "Fd-3m (227)", "unstrained_cell_to_which_the_indices_refer": {"a_ang": 5.44, "b_ang": 5.44, "c_ang": 5.44, "alpha": 90.0, "beta": 90.0, "gamma": 90.0}, "bulk_modulus_at_fixed_shape_and_sites_GPa": 98, "unstrained_gap_on_its_own_denser_mesh_eV": 0.78}, "structures_r2SCAN": {"about": "The atoms are those nearest the guest, in Å from it, with z along the fault's normal.", "cell_ang": [[11.54, -6.663, 0.0], [0.0, 13.325, 0.0], [0.0, 0.0, 37.723]], "at_a_height_of_-1.19_ang": ["Se 0.000 0.000 0.000", "Si 2.079 1.200 -0.823", "Si -2.082 1.209 -0.827", "Si 0.005 0.002 2.550", "Si 0.006 -2.412 -0.828", "Si 1.929 1.113 -3.155", "Si -1.927 1.115 -3.157", "Si 0.003 -2.229 -3.158", "Si -3.874 -0.015 0.015", "Si -1.949 -3.350 0.015", "Si 1.927 3.365 0.016", "Si 3.878 -0.016 0.016", "Si 0.002 -2.249 3.162", "Si -1.946 1.124 3.162", "Si -1.926 3.369 0.015", "Si 1.956 -3.355 0.015", "Si 1.952 1.126 3.166"], "at_the_reference": ["Se 0.000 0.000 0.000", "Si -0.001 -0.001 2.538", "Si 2.080 1.201 -0.844", "Si -2.082 1.205 -0.844", "Si 0.003 -2.409 -0.845", "Si 1.945 -1.125 3.149", "Si -0.001 2.247 3.149", "Si -1.923 1.111 -3.167", "Si 0.001 -2.222 -3.168", "Si 1.925 1.111 -3.168", "Si 1.923 3.360 0.011", "Si 3.871 -0.015 0.011", "Si -1.948 -1.125 3.150", "Si -3.871 -0.015 0.010", "Si -1.948 -3.346 0.010", "Si -1.925 3.362 0.010", "Si 1.950 -3.349 0.010"]}, "run_times": ["r²SCAN relaxation of the perfect crystal, in VASP (2 atoms): 40 s on 16 vCPUs (AMD EPYC).", "r²SCAN relaxation of a fault, with single points of it and of the perfect crystal, in VASP (24 atoms): 175 s on 32 vCPUs (Intel Xeon).", "a search of a guest's sites and forms on the learned potential PET-MAD (288 atoms): 121 s on 16 vCPUs (AMD EPYC).", "r²SCAN runs of the wide cell without a guest, in VASP, 2 runs (288 atoms): 980 to 2,987 s each on 32 vCPUs (AMD EPYC).", "r²SCAN relaxation and single point of a guest at one site, in VASP, 42 runs (288 atoms): 3,945 to 10,579 s each on 32 vCPUs (AMD EPYC, Intel Xeon).", "HSE06 single points on r²SCAN's structures, in VASP, 3 runs (288 atoms): 3,002 to 3,545 s each on 32 vCPUs (AMD EPYC, Intel Xeon).", "PBEsol search for the perfect crystal's volume, in VASP (2 atoms): 10 s on 16 vCPUs (Intel Xeon).", "PBEsol single points on r²SCAN's structures, in VASP, 3 runs (288 atoms): 2,345 to 2,780 s each on 32 vCPUs (AMD EPYC)."]}